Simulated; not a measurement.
{"series": "In clusters on W(110), with half a layer of O in threefold hollows (2×1)", "what_changes": "the number of atoms", "about": "These values are gathered from the members' own records, and the series may have further members that aren't given here. A pair of members is compared in the methods that have both. The methods disagree on it if two put it in opposite orders, each by more than any stated margin, and it's otherwise too close to tell if one is within that margin. Signs are counted likewise. A percentage is null where the mean size is within the margin. Agreement between methods doesn't show that they're right.", "quantities": [{"quantity": "binding of the last atom, against a lone adatom, in eV", "methods_and_checks": ["Slab DFT in our DFT code, on the lowest flat and heaped clusters that a search with learned potentials and DFT found. Each semilocal method relaxed those, and any hybrid's or VASP's values are single points. A positive binding is a gain. One that breaks or much stretches a bond of the slab counts as reacted, and is used only where no other was found, or where most clusters react. A cluster is heaped if an atom sits on top of others, or stands over 1.2 Å above one and clearly further from the slab, so an upright one counts. Any other is called flat, and can be tilted, puckered or even three-dimensional. Either may be a saddle. This method missed our own marks against measurements. In r²SCAN+rVV10, dimers' binding on metals had a median error of 47% (0.09 eV; always guessing the measured median gives 34%), too strong in 6 of 14, with the right sign in 10 of 11 changes over 0.1 eV. Lone atoms' binding, nearly all on metals, had a median error of 26% (0.53 eV; always guessing the measured median gives 15%), too strong in 21 of 26, with the right sign in 48 of 62 changes over 0.1 eV. Whether the flat cluster of six is the lower gave the observed wetting in 50 of 59 pairs, and wrongly said 'wets' in 9 and 'does not wet' in 0, while guessing that metals alone are wetted gets 50. No nitride, silica or passivated face was among these. The search can miss a form's lowest cluster, and the slab, its mesh or a sheet's cell can be too small. A search of twice the effort from another seed, on 25 random pairs whose surface mostly stays intact, ended over 0.1 eV lower for 8 of 129 structures and as much higher for 1 (by at most 1.2 eV, or 11% of that one's binding against free atoms). It found 6 forms that the first hadn't, and missed 3. With a denser mesh (and a metal one layer thicker) or a wider sheet, the binding per atom of 12 clusters of four against free atoms moved by at most 0.09 eV (2%). Heaped less flat moved by at most 0.11 eV (10% of its mean size), but for one case whose new search missed the lowest heap, by 2.0 eV."], "members": [{"member": "2 atoms", "r²SCAN+rVV10": 0.15, "RPBE": 0.01, "PBEsol": 0.14}, {"member": "3 atoms", "r²SCAN+rVV10": 0.14, "RPBE": -0.03, "PBEsol": 0.11}, {"member": "4 atoms", "r²SCAN+rVV10": -0.03}, {"member": "5 atoms", "note": "Its flat form's atoms differ in height by 1.0 Å, so that form isn't a level layer. Its own record lists doubts.", "r²SCAN+rVV10": -0.08}, {"member": "6 atoms", "note": "Its flat form's atoms differ in height by 1.0 Å, so that form isn't a level layer. Its own record lists doubts.", "r²SCAN+rVV10": 0.09, "PBEsol": 0.1}], "agreement": {"margin": 0.05, "all methods": {"on_each_member's_sign": {"agree": 1, "disagree": 0, "too_close_to_tell": 2}, "on_each_pair's_order": {"agree": 0, "disagree": 0, "too_close_to_tell": 3}}, "PBEsol against r²SCAN+rVV10": {"on_each_member's_sign": {"agree": 3, "disagree": 0}, "on_each_pair's_order": {"agree": 0, "disagree": 0, "too_close_to_tell": 3}, "mean_difference": -0.01, "mean_absolute_difference_as_percent_of_the_mean_size": 13.2, "mean_absolute_difference_in_changes_between_members_as_percent_of_their_mean_size": null}, "RPBE against r²SCAN+rVV10": {"on_each_member's_sign": {"agree": 0, "disagree": 0, "too_close_to_tell": 2}, "on_each_pair's_order": {"agree": 0, "disagree": 0, "too_close_to_tell": 1}, "mean_difference": -0.155, "mean_absolute_difference_as_percent_of_the_mean_size": 106.9, "mean_absolute_difference_in_changes_between_members_as_percent_of_their_mean_size": null}}}, {"quantity": "heaped less flat, for the whole cluster (positive if flat is lower), in eV", "methods_and_checks": ["Slab DFT in our DFT code, on the lowest flat and heaped clusters that a search with learned potentials and DFT found. Each semilocal method relaxed those, and any hybrid's or VASP's values are single points. A positive binding is a gain. One that breaks or much stretches a bond of the slab counts as reacted, and is used only where no other was found, or where most clusters react. A cluster is heaped if an atom sits on top of others, or stands over 1.2 Å above one and clearly further from the slab, so an upright one counts. Any other is called flat, and can be tilted, puckered or even three-dimensional. Either may be a saddle. This method missed our own marks against measurements. In r²SCAN+rVV10, dimers' binding on metals had a median error of 47% (0.09 eV; always guessing the measured median gives 34%), too strong in 6 of 14, with the right sign in 10 of 11 changes over 0.1 eV. Lone atoms' binding, nearly all on metals, had a median error of 26% (0.53 eV; always guessing the measured median gives 15%), too strong in 21 of 26, with the right sign in 48 of 62 changes over 0.1 eV. Whether the flat cluster of six is the lower gave the observed wetting in 50 of 59 pairs, and wrongly said 'wets' in 9 and 'does not wet' in 0, while guessing that metals alone are wetted gets 50. No nitride, silica or passivated face was among these. The search can miss a form's lowest cluster, and the slab, its mesh or a sheet's cell can be too small. A search of twice the effort from another seed, on 25 random pairs whose surface mostly stays intact, ended over 0.1 eV lower for 8 of 129 structures and as much higher for 1 (by at most 1.2 eV, or 11% of that one's binding against free atoms). It found 6 forms that the first hadn't, and missed 3. With a denser mesh (and a metal one layer thicker) or a wider sheet, the binding per atom of 12 clusters of four against free atoms moved by at most 0.09 eV (2%). Heaped less flat moved by at most 0.11 eV (10% of its mean size), but for one case whose new search missed the lowest heap, by 2.0 eV."], "members": [{"member": "3 atoms", "r²SCAN+rVV10": 0.87, "RPBE": 0.52, "PBEsol": 0.77}, {"member": "4 atoms", "r²SCAN+rVV10": 0.62}, {"member": "5 atoms", "note": "Its flat form's atoms differ in height by 1.0 Å, so that form isn't a level layer. Its own record lists doubts.", "r²SCAN+rVV10": 0.45, "PBEsol": 0.37}, {"member": "6 atoms", "note": "Its flat form's atoms differ in height by 1.0 Å, so that form isn't a level layer. Its own record lists doubts.", "r²SCAN+rVV10": 0.34, "RPBE": 0.16, "PBEsol": 0.3}], "agreement": {"margin": 0.05, "all methods": {"on_each_member's_sign": {"agree": 3, "disagree": 0}, "on_each_pair's_order": {"agree": 3, "disagree": 0}}, "PBEsol against r²SCAN+rVV10": {"on_each_member's_sign": {"agree": 3, "disagree": 0}, "on_each_pair's_order": {"agree": 3, "disagree": 0}, "mean_difference": -0.0733, "mean_absolute_difference_as_percent_of_the_mean_size": 13.3, "mean_absolute_difference_in_changes_between_members_as_percent_of_their_mean_size": 11.3}, "RPBE against r²SCAN+rVV10": {"on_each_member's_sign": {"agree": 2, "disagree": 0}, "on_each_pair's_order": {"agree": 1, "disagree": 0}, "mean_difference": -0.265, "mean_absolute_difference_as_percent_of_the_mean_size": 43.8, "mean_absolute_difference_in_changes_between_members_as_percent_of_their_mean_size": 32.1}}}]}